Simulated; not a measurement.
{"formula": "CaCm(PO4)2", "space_group": "P-1", "property": "Bader charges", "method": {"name": "r²SCAN, with Bader's analysis of the density", "program": "our DFT code", "known_error": "In our tests on over 100 crystals, our DFT code's and VASP's mean charges of an element differed by 0.01 e in the median, and by about 0.3 e at most, in perchlorates, where our DFT code's match a calculation with all the electrons."}, "notes": ["Sites are numbered by element in the order of the structure's list, and are given only where an element's atoms differ by 0.05 e or more.", "A Bader charge is not an oxidation state: in a salt it's usually smaller, and in an alloy it also counts how the atoms share the space.", "Our own script averages the atoms' charges, and gives any maximum of the density on a bond between two like atoms of a non-metal or metalloid to those atoms.", "Electrons between the atoms, as in an electride, count as an atom's unless the density has a maximum there.", "The values leave out spin–orbit coupling.", "The remaining notes are on the crystal's structure and ground state.", "Nearly all the compounds of Cm from which the hull is built are copies of like elements' compounds, so a missing competing phase is likelier than usual.", "A partly filled 5f shell has several states in r²SCAN, and a calculation can end in one that is up to 0.1 eV per atom above the lowest, with another gap and another ranking of the magnetic orders.", "The ground state's moments on curium are the spins alone, without the orbital moments that spin–orbit coupling brings. The real moments on curium, and their order, may be quite different, or they may vanish.", "r²SCAN can choose the wrong magnetic order in a metal."], "values": {"mean_charges_e": {"Ca": 1.68, "Cm": 2.39, "P": 3.88, "O": -1.48}, "charges_of_unlike_sites_e": {"O1": -1.52, "O2": -1.48, "O3": -1.48, "O4": -1.44, "O5": -1.46, "O6": -1.47, "O7": -1.49, "O8": -1.48}, "mean_basin_volumes_Å3": {"Ca": 11.6, "Cm": 15.7, "P": 2.7, "O": 13.7}}, "structure": {"cell": {"a": 6.385, "b": 6.643, "c": 6.898, "alpha": 88.9, "beta": 88.74, "gamma": 76.45}, "sites": [["Ca", "2i", 0.0887, 0.2218, 0.1482], ["Cm", "2i", 0.3913, 0.2748, 0.6645], ["P", "2i", 0.1157, 0.6964, 0.3403], ["P", "2i", 0.3916, 0.8012, 0.8347], ["O", "2i", -0.0054, 0.3872, 0.8256], ["O", "2i", 0.0607, 0.2434, 0.5019], ["O", "2i", 0.2014, 0.9811, 0.8866], ["O", "2i", 0.22, 0.8751, 0.2804], ["O", "2i", 0.2946, 0.6165, 0.7969], ["O", "2i", 0.3148, 0.532, 0.4088], ["O", "2i", 0.4359, 0.25, 0.0091], ["O", "2i", 0.5019, 0.1231, 0.3477]], "relaxed_in": "r²SCAN", "starting_structure": "a guess, made by putting other elements into another crystal's structure, with its cell estimated from like compounds, by learned potentials and a fit to DFT's volumes"}, "ground_state": {"method": "r²SCAN", "program": "our DFT code", "energy_above_hull_meV_per_atom": 80, "magnetic_order": "ferromagnetic"}, "notes_on_the_results": {"notes": ["The remaining notes are on the crystal's structure and ground state.", "The ground state's Fermi level lies about 0.2 eV below a gap of about 3.7 eV, with 2 holes between them for every 24 atoms. r²SCAN puts the filled 5f levels of curium too high and the empty ones too low, which can close a gap, and then makes its magnetic order unreliable. Such salts are usually insulators, so the real crystal may well have a gap."]}, "run_times": {"this_property": ["Our DFT code, r²SCAN single point with Bader charges (24 atoms, 384 k-points, spin-polarised): 5.3 min on 16 vCPUs (Intel Xeon)."]}}